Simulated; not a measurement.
{"formula": "GdUIr2", "space_group": "P2_1/m", "property": "Bader charges", "method": {"name": "r²SCAN, with Bader's analysis of the density", "program": "our DFT code", "known_error": "In our tests on over 100 crystals, our DFT code's and VASP's mean charges of an element differed by 0.01 e in the median, and by about 0.3 e at most, in perchlorates, where our DFT code's match a calculation with all the electrons."}, "notes": ["Sites are numbered by element in the order of the structure's list, and are given only where an element's atoms differ by 0.05 e or more.", "A Bader charge is not an oxidation state: in a salt it's usually smaller, and in an alloy it also counts how the atoms share the space.", "Our own script averages the atoms' charges, and gives any maximum of the density on a bond between two like atoms of a non-metal or metalloid to those atoms.", "Electrons between the atoms, as in an electride, count as an atom's unless the density has a maximum there.", "The values leave out spin–orbit coupling.", "The remaining notes are on the crystal's structure and ground state.", "A partly filled 5f shell has several states in r²SCAN, and a calculation can end in one that is up to 0.1 eV per atom above the lowest, with another gap and another ranking of the magnetic orders. In our tests, r²SCAN's volumes for metals with moments on uranium ran from 4% too small to 7% too large.", "DFT can miss strong correlation in the 5f bands of uranium, so the real states at the Fermi level may be quite different.", "r²SCAN can give a metal moments that are too large, or that the real one lacks, and can choose the wrong order."], "caution": "The crystal's structure or ground state is in some doubt; see the notes after the results.", "values": {"mean_charges_e": {"Gd": 1.54, "U": 1.45, "Ir": -1.49}, "charges_of_unlike_sites_e": {"Ir1": -1.54, "Ir2": -1.45}, "mean_basin_volumes_Å3": {"Gd": 17.3, "U": 19.2, "Ir": 24.6}}, "structure": {"cell": {"a": 5.836, "b": 4.081, "c": 7.619, "beta": 108.99}, "sites": [["Gd", "2e", 0.2249, 0.25, 0.434], ["U", "2e", 0.2167, 0.25, 0.9269], ["Ir", "2e", 0.6769, 0.25, 0.271], ["Ir", "2e", 0.6981, 0.25, 0.8201]], "relaxed_in": "r²SCAN", "starting_structure": "a guess, made by putting other elements into another crystal's structure, and relaxing or resizing it with learned potentials"}, "ground_state": {"method": "r²SCAN", "program": "our DFT code", "energy_above_hull_meV_per_atom": 0, "magnetic_order": "ferromagnetic", "kind_of_order_is_decided_in_this_method": false}, "notes_on_the_results": {"notes": ["The remaining notes are on the crystal's structure and ground state.", "The ground state's moments on uranium are the spins alone, without the orbital moments that spin–orbit coupling brings. The real moments on uranium, and their order, may be quite different, and in many such metals they vanish.", "The magnetic order is undecided, since the lowest states are too close to rank with confidence.", "Spin–orbit coupling takes the ground state's density of states at the Fermi level from 0.67 to 0.82 per eV per atom."]}, "run_times": {"this_property": ["Our DFT code, r²SCAN single point with Bader charges (8 atoms, 560 k-points, spin-polarised): 2.8 min on 16 vCPUs (Intel Xeon)."]}}